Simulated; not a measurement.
{"formula": "Y5IrGe2", "space_group": "Pnma", "property": "orbital make-up of the electronic states", "method": {"name": "r²SCAN, with Löwdin's projections of the states", "program": "our DFT code", "known_error": "In our tests on 61 crystals, our DFT code and VASP agreed within 0.05 eV on a centre and 1 point on a share nine times in ten, but another choice of orbitals often changes a share by 10 to 60% of itself, and typically moves a centre by 0.1 eV, or by 0.3 for an early metal's d and 0.7 for a metal's p."}, "notes": ["Our DFT code projects the states on free atoms' orbitals, made orthogonal by Löwdin's method, and our own script averages over energy, so counts and shares are approximate.", "A shell's centre is the mean energy of the middle 80% of its filled states, over all its element's atoms, and its marks are the means around their 10% and 90% points. Its count includes its share of the bonds, so a formally empty shell has one too.", "Energies are from the Fermi level, and states are counted down to −12 eV, or −17 for Y 4d, Ge 4s and Ge 4p. A shell may have gaps between its marks, so its centre is a mean and needn't be a level. Weight in a distant band can pull a mark far out, and the centre too.", "Densities of states are of both spins, and are converged to about 5%, except beside narrow peaks and in dips. Those at the Fermi level are averaged over about 0.1 eV, so beside a steep edge they take in its tail.", "The rest of the states lies in shells that aren't named, such as most elements' outer s, or in no orbital, as between the atoms. Most metals' empty p shells aren't projected on, so their neighbours' counts and shares take in part of that weight.", "The d shell of Y is wide enough to take in part of the neighbours' states, so its weight in the filled states and at the Fermi level can be too high.", "These states are calculated without spin–orbit coupling, which would split Ir 5d."], "values": {"filled_shells": {"Y 4d": {"electrons_per_atom": 2.0, "centre_eV": -2.0, "lower_mark_eV": -5.0, "upper_mark_eV": -0.3}, "Ir 5d": {"electrons_per_atom": 8.1, "centre_eV": -2.93, "lower_mark_eV": -3.4, "upper_mark_eV": -2.3}, "Ge 4s": {"electrons_per_atom": 1.4, "centre_eV": -8.24, "lower_mark_eV": -8.7, "upper_mark_eV": -7.0}, "Ge 4p": {"electrons_per_atom": 3.3, "centre_eV": -1.99, "lower_mark_eV": -3.4, "upper_mark_eV": -0.9}}, "states_at_the_fermi_level_per_eV_per_atom": 0.73, "mean_states_per_eV_per_atom_in_ranges_from_the_fermi_level": {"−1.5 to 0 eV": 0.59, "−0.3 to 0 eV": 0.61, "0 to 0.3 eV": 0.68, "0 to 1.5 eV": 0.77}, "shares_at_the_fermi_level_percent": {"Y 4d": 69, "Ge 4p": 10, "Ir 5d": 3, "Ge 4s": 1, "the rest": 18}, "states_at_the_fermi_level_per_eV_per_atom_of_its_element": {"Y 4d": 0.81, "Ir 5d": 0.17, "Ge 4s": 0.015, "Ge 4p": 0.3}}, "structure": {"cell": {"a": 12.051, "b": 8.683, "c": 7.641}, "sites": [["Y", "4c", -0.0006, 0.25, 0.0359], ["Y", "4c", 0.2176, 0.25, 0.3272], ["Y", "4c", 0.2975, 0.25, 0.8482], ["Y", "8d", 0.076, 0.0302, 0.6793], ["Ir", "4c", 0.4908, 0.25, 0.0611], ["Ge", "8d", 0.1702, 0.5046, 0.055]], "relaxed_in": "r²SCAN", "starting_structure": "a guess, made by putting other elements into another crystal's structure, and relaxing or resizing it with learned potentials"}, "ground_state": {"method": "r²SCAN", "program": "our DFT code", "energy_above_hull_meV_per_atom": 10, "magnetic_order": "none"}, "notes_on_the_results": {"notes": ["Within 1.5 eV of the Fermi level the density of states, per eV and atom and averaged over about 0.1 eV, is highest (1.12) at +1.20 eV. Within 1.5 eV of the Fermi level it is lowest (0.35) at −0.90 eV."]}, "run_times": {"this_property": ["Our DFT code, r²SCAN single point with density of states (32 atoms, 60 k-points, 432-point k-mesh for the density of states): 2.2 min on 16 vCPUs (AMD EPYC)."]}}